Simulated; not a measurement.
{"series": "Adsorption of the hydrides of C, N, O and F on TiN(111), with a full layer of O in the places of the next N, beyond DFT", "what_changes": "the element", "about": "These values are gathered from the members' own records, and the series may have further members that aren't given here. A pair of members is compared in the methods that have both. The methods disagree on it if two put it in opposite orders, each by more than any stated margin, and it's otherwise too close to tell if one is within that margin. Signs are counted likewise. A percentage is null where the mean size is within the margin. Agreement between methods doesn't show that they're right.", "quantities": [{"quantity": "adsorption energy, in eV", "methods_and_checks": ["Plane-wave PAW DFT, with one adsorbate in a periodic slab's cell. A learned potential proposed the poses, r²SCAN+rVV10 relaxed the best, and the other functionals took its lowest structure, which they relaxed again on metals and left as it was elsewhere, so another form may be lower in them. Each value is for the lowest structure found in which the adsorbate stays whole, counted from the clean slab and the free adsorbate, and is negative for binding. A member that reacted in every start, or in effect in its lowest structure, is missing. Reactions weren't searched for and no barrier was calculated, so a member with no remark on a lower product may be only metastable too. Members can also differ in their cell, as each one's coverage shows, and unlike surfaces in their slab's thickness and in how fully they're ended. The methods beyond DFT are single points on r²SCAN+rVV10's structures. The RPA takes the whole slab and PBEsol's orbitals, and rSE adds renormalised single excitations. A CCSD(T)-corrected value is RPA+rSE's on the slab, or failing that r²SCAN+rVV10's, plus CCSD(T)'s difference from it on a capped cluster."], "members": [{"member": "NH3", "note": "1.1 per nm²; N bonded to the surface's Ti at 2.21 Å; in r²SCAN+rVV10 its class is unchecked against measurements; its own record has a doubt; in RPA its class is unchecked against measurements", "RPA": -0.58, "r²SCAN+rVV10": -0.7, "rev-vdW-DF2": -0.61, "vdW-DF2": -1.09, "RPBE": -0.47}, {"member": "H2O", "note": "1.1 per nm²; O bonded to the surface's Ti at 2.30 Å; in r²SCAN+rVV10 its class is unchecked against measurements; its own record has a doubt; in RPA its class is unchecked against measurements", "RPA": -0.13, "r²SCAN+rVV10": -0.28, "rev-vdW-DF2": -0.18, "vdW-DF2": -0.65, "RPBE": 0.08}, {"member": "HF", "note": "1.1 per nm²; hydrogen-bonded; in r²SCAN+rVV10 its class is unchecked against measurements; in RPA its class is unchecked against measurements", "RPA": -0.13, "r²SCAN+rVV10": -0.22, "rev-vdW-DF2": -0.19, "vdW-DF2": -0.24}], "agreement": {"margin": 0.05, "all methods": {"on_each_member's_sign": {"agree": 2, "disagree": 1}, "on_each_pair's_order": {"agree": 2, "disagree": 0, "too_close_to_tell": 1}}, "r²SCAN+rVV10 against RPA": {"on_each_member's_sign": {"agree": 3, "disagree": 0}, "on_each_pair's_order": {"agree": 2, "disagree": 0, "too_close_to_tell": 1}, "mean_difference": -0.12, "mean_absolute_difference_as_percent_of_the_mean_size": 42.9, "mean_absolute_difference_in_changes_between_members_as_percent_of_their_mean_size": 13.3}, "rev-vdW-DF2 against RPA": {"on_each_member's_sign": {"agree": 3, "disagree": 0}, "on_each_pair's_order": {"agree": 2, "disagree": 0, "too_close_to_tell": 1}, "mean_difference": -0.0467, "mean_absolute_difference_as_percent_of_the_mean_size": 16.7, "mean_absolute_difference_in_changes_between_members_as_percent_of_their_mean_size": 6.7}, "vdW-DF2 against RPA": {"on_each_member's_sign": {"agree": 3, "disagree": 0}, "on_each_pair's_order": {"agree": 2, "disagree": 0, "too_close_to_tell": 1}, "mean_difference": -0.38, "mean_absolute_difference_as_percent_of_the_mean_size": 135.7, "mean_absolute_difference_in_changes_between_members_as_percent_of_their_mean_size": 91.1}, "RPBE against RPA": {"on_each_member's_sign": {"agree": 1, "disagree": 1}, "on_each_pair's_order": {"agree": 1, "disagree": 0}, "mean_difference": 0.16, "mean_absolute_difference_as_percent_of_the_mean_size": 45.1, "mean_absolute_difference_in_changes_between_members_as_percent_of_their_mean_size": 22.2}}}]}